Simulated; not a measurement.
{"formula": "GaNb4Te6Se2", "space_group": "Imm2", "property": "effective masses", "method": {"name": "r²SCAN+rVV10 without spin–orbit coupling or phonons, as the bare bands' conductivity masses, averaged over each edge's carriers at 300 K", "program": "The DFT code and BoltzTraP2 26.3.1", "known_error": "We have no test on magnets, whose masses depend strongly on the functional."}, "notes": ["A carrier's mass is the harmonic mean over directions.", "The distance to the next band is the least at one k-point, among the states within 0.1 eV of the edge.", "A density-of-states mass is that of one band with both spins which would hold as many carriers.", "Spin–orbit coupling on its heavy atoms can change the masses markedly.", "The moments are held in their order, which a real crystal may have lost at 300 K. Another order, even of nearly the same energy, can halve or double a heavy mass.", "Coordinates of k are in the reciprocal axes of the conventional cell.", "The remaining notes are on the crystal's structure and ground state.", "r²SCAN+rVV10 can choose the wrong magnetic order, or give one to a crystal that really has none."], "caution": "Some of these results are doubtful; see the notes after them.", "values": {"electron_mass_mₑ": 0.91, "electron_masses_by_direction_mₑ": {"along b": 0.62, "along a": 0.74, "along c": 3.0}, "electron_density_of_states_mass_mₑ": 0.65, "effective_density_of_conduction_states_at_300_K_per_cm3": 1.3e+19, "conduction_bottom_at": "zone-boundary point k = (0, 0, 1)", "distance_to_the_next_conduction_band_of_its_spin_eV": 0.4, "distance_to_the_conduction_bottom_of_the_other_spin_eV": 0.1, "hole_mass_mₑ": 2.3, "hole_masses_by_direction_mₑ": {"along b": 1.2, "along c": 3.9, "along a": 4.4}, "hole_density_of_states_mass_mₑ": 2.1, "effective_density_of_valence_states_at_300_K_per_cm3": 7.4e+19, "valence_top_at": "near k = (0, 0, 0.5)", "distance_to_the_next_valence_band_of_its_spin_eV": 0.22, "distance_to_the_valence_top_of_the_other_spin_eV": 0.19}, "structure": {"cell": {"a": 7.748, "b": 7.928, "c": 11.022}, "sites": [["Ga", "2a", 0, 0, 0], ["Nb", "4c", 0.1863, 0, 0.4145], ["Nb", "4d", 0, 0.2121, 0.6073], ["Te", "4c", 0.2646, 0, 0.1466], ["Te", "4c", 0.2678, 0, 0.6575], ["Te", "4d", 0, 0.2787, 0.8757], ["Se", "4d", 0, 0.2621, 0.3819]], "relaxed_in": "r²SCAN+rVV10", "starting_structure": "a guess, made by putting other elements into another crystal's structure, and relaxing or resizing it with learned potentials"}, "ground_state": {"method": "r²SCAN+rVV10", "program": "dft", "energy_above_hull_meV_per_atom": 0, "magnetic_order": "ferromagnetic"}, "notes_on_the_results": {"notes": ["The gap of these bands, 0.19 eV, is well under HSE06's, 0.62, but HSE06 can overstate the gaps of such compounds, so either may be the nearer.", "The real crystal may be a metal, without these band edges.", "The remaining notes are on the crystal's structure and ground state.", "In r²SCAN+rVV10, a gap as narrow as this crystal's is often half the real one, or less."]}, "run_times": {"this_property": ["r²SCAN+rVV10 single point with band energies, 7 runs (13 atoms, 128 k-points, spin-polarised): from 20 s (bands at 7 k-points) to 2.1 min (bands at 320 k-points) on 16 vCPUs (AMD EPYC), summing to 7.4 min.", "BoltzTraP2, band interpolation and Boltzmann transport (13 atoms, 12 bands, 362 irreducible k-points): 18 s on 4 vCPUs (AMD EPYC).", "Together these used 2.0 vCPU-hours."]}}